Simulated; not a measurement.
{"property": "segregation of a dopant, solute or vacancy to a planar fault", "host": "TiSi2", "host_structure": "C54", "fault": "stacking fault on (0 0 1), with a shift of 1/4[1 1 0]", "guest": "Sc on a site of Ti", "series": ["Guests on sites of Ti at the stacking fault on (0 0 1), with a shift of 1/4[1 1 0] in C54 TiSi2"], "definition": "A segregation energy is that of the cell with the guest at a site, less that with it at the reference, 11.8 Å from the fault's middle. A negative one means that the fault binds the guest.", "method": "r²SCAN, with plane waves and PAW, in a fixed periodic cell of 108 sites, in which the faults lie 26 Å apart and the guest 8.2 Å from its images. The learned potential PET-MAD, which knows no charge, relaxed 15 starts, with the guest or its neighbours pushed off each site. r²SCAN relaxed every atom, from each ideal site, keeping each start's symmetry. The plane waves faded out smoothly about a cutoff of 360 eV, with Gaussian smearing of 0.2 eV, and energies are taken to zero width. It was relaxed on 3×3×1 k-points, and its energy is on 9×9×2. The DFT code's search for lower electronic states ran on each final structure, on the coarser mesh, and included magnetic ones. PBEsol and RPBE repeated the main sites as single points on r²SCAN's structures, at 330 and 330 eV. The structures were scaled by 0.996 for PBEsol and 1.011 for RPBE, which brings the pure host to that functional's own volume. There is no spin–orbit coupling, and no vibration or temperature. Neighbours are listed out to 3.07 Å, or to 1.22 times the nearest one's distance if that is more.", "known_errors": "These segregation energies haven't been checked against measurements. Wider or longer cells, or denser k-meshes, moved the energies of ten substitutional solutes in nonmagnetic elemental metals by 0.005 eV (5%) on average, and at most by 0.02. Larger cells weren't tried in compounds. A search with three times the starts and no symmetry changed one of 13 cases drawn at random, none of them an interstitial, by over 0.01 eV. That was Ni in TiN, by 0.06, which can leave its site in several directions. A metal's expansion is an estimate, corrected by the finer mesh's stress and a guessed stiffness, and can differ by 0.05 Å from its relaxed structure's.", "segregation_energy_on_the_site_nearest_the_fault's_middle_eV": {"r2SCAN": -0.025, "PBEsol": -0.025, "RPBE": -0.025}, "agreement": "The methods agree on the sign. They span 0, or 0% of their mean size.", "lowest_site_near_the_fault": {"height_ang": 3.2, "segregation_energy_eV": {"r2SCAN": -0.051, "PBEsol": -0.048, "RPBE": -0.048}}, "sites": [{"height_ang": 1.09, "segregation_energy_eV": {"r2SCAN": -0.025, "PBEsol": -0.025, "RPBE": -0.025}, "r2SCAN": {"without_the_guest": {"neighbours_ang": "2 Si at 2.551, 2 Si at 2.574, 2 Si at 2.710, 2 Si at 2.740, 2 Si at 2.804", "bader_charge_e": 1.25}, "neighbours_ang": "2 Si at 2.612, 2 Si at 2.633, 2 Si at 2.762, 2 Si at 2.787, 2 Si at 2.852", "move_off_the_site_ang": 0.01, "bader_charge_e": 1.39, "segregation_on_the_coarser_mesh_eV": -0.029}}, {"height_ang": 3.2, "segregation_energy_eV": {"r2SCAN": -0.051, "PBEsol": -0.048, "RPBE": -0.048}, "r2SCAN": {"without_the_guest": {"neighbours_ang": "2 Si at 2.562, 2 Si at 2.569, 2 Si at 2.720, 2 Si at 2.759, 2 Si at 2.775", "bader_charge_e": 1.25}, "neighbours_ang": "2 Si at 2.622, 2 Si at 2.627, 2 Si at 2.771, 2 Si at 2.801, 2 Si at 2.825, 2 Ti at 3.189", "move_off_the_site_ang": 0.01, "bader_charge_e": 1.39, "segregation_on_the_coarser_mesh_eV": -0.053}}, {"height_ang": 5.37, "segregation_energy_eV": {"r2SCAN": -0.001}, "r2SCAN": {"without_the_guest": {"neighbours_ang": "2 Si at 2.537, 2 Si at 2.558, 2 Si at 2.727, 2 Si at 2.740, 2 Si at 2.786", "bader_charge_e": 1.25}, "neighbours_ang": "2 Si at 2.597, 2 Si at 2.615, 2 Si at 2.774, 2 Si at 2.784, 2 Si at 2.833", "move_off_the_site_ang": 0.01, "bader_charge_e": 1.38, "segregation_on_the_coarser_mesh_eV": -0.005}}, {"height_ang": 9.62, "segregation_energy_eV": {"r2SCAN": 0.001}, "r2SCAN": {"without_the_guest": {"neighbours_ang": "4 Si at 2.545, 4 Si at 2.739, 2 Si at 2.775", "bader_charge_e": 1.25}, "neighbours_ang": "4 Si at 2.601, 4 Si at 2.782, 2 Si at 2.821", "move_off_the_site_ang": 0.0, "bader_charge_e": 1.38, "segregation_on_the_coarser_mesh_eV": 0.003}}, {"height_ang": 11.75, "role": "the reference", "stands_at_eV": 0.0, "r2SCAN": {"without_the_guest": {"neighbours_ang": "4 Si at 2.546, 4 Si at 2.738, 2 Si at 2.777", "bader_charge_e": 1.25}, "neighbours_ang": "4 Si at 2.603, 4 Si at 2.780, 2 Si at 2.822", "move_off_the_site_ang": 0.0, "bader_charge_e": 1.38}}], "relaxation_volume_at_the_reference_from_the_cell's_pressure_r2SCAN_ang3": 6.7, "clean_fault_r2SCAN": {"energy_mJ_per_m2": 186, "expansion_along_the_normal_ang": 0.08, "volume_for_each_site_ang3": 14.01}, "perfect_crystal_r2SCAN": {"space_group": "Fddd (70)", "unstrained_cell_to_which_the_indices_refer": {"a_ang": 8.228, "b_ang": 4.778, "c_ang": 8.523, "alpha": 90.0, "beta": 90.0, "gamma": 90.0}, "bulk_modulus_at_fixed_shape_and_sites_GPa": 151}, "structures_r2SCAN": {"about": "The atoms are those nearest the guest, in Å from it, with z along the fault's normal.", "cell_ang": [[7.115, 4.132, 0.0], [-7.157, 4.132, 0.0], [-1.179, -2.066, 25.653]], "at_a_height_of_1.09_ang": ["Sc 0.000 0.000 0.000", "Si 1.245 -0.696 2.188", "Si -1.244 0.702 2.188", "Si -1.183 -0.749 -2.229", "Si 1.189 0.743 -2.230", "Si 2.403 -1.362 -0.024", "Si -2.404 1.361 -0.022", "Si 2.433 1.356 -0.009", "Si -2.434 -1.358 -0.012", "Si -0.042 2.850 -0.015", "Si 0.041 -2.853 -0.013", "Ti -1.180 -2.062 2.137", "Ti 1.179 2.063 2.139", "Ti -1.194 2.054 -2.203", "Ti 1.199 -2.065 -2.203", "Si -3.539 -0.694 2.137", "Si 3.540 0.700 2.138", "Si 1.200 3.398 -2.167", "Si 1.174 -3.435 2.143", "Si -3.598 0.731 -2.176", "Si 3.605 -0.739 -2.174", "Si -1.145 -0.672 4.291", "Si 1.150 0.674 4.293", "Si 0.024 1.363 -4.342", "Si -0.019 -1.377 -4.341", "Ti 3.578 -2.066 2.141"], "at_the_reference": ["Sc 0.000 0.000 0.000", "Si 1.233 -0.685 -2.187", "Si -1.232 0.688 -2.186", "Si -0.017 -1.411 2.187", "Si 0.016 1.411 2.187", "Si -2.394 1.411 0.008", "Si 2.396 -1.410 0.008", "Si 0.040 -2.779 -0.004", "Si -0.039 2.781 -0.003", "Si -2.440 -1.416 0.002", "Si 2.442 1.417 0.002", "Ti -1.174 -2.061 -2.139", "Ti 1.178 2.065 -2.138", "Ti -2.374 0.002 2.146", "Ti 2.376 0.000 2.146", "Si -2.338 -2.742 2.132", "Si -3.541 -0.671 -2.132", "Si 3.542 0.674 -2.131", "Si 2.421 -2.747 2.140", "Si -1.186 3.464 -2.139", "Si -1.158 -0.672 -4.278", "Si 1.159 0.678 -4.278", "Si 1.159 0.673 4.285", "Si -1.161 -0.676 4.285", "Ti -3.576 2.069 -2.142", "Ti 0.022 -4.131 2.149"]}, "run_times": ["r²SCAN relaxation of the perfect crystal, in the DFT code (6 atoms): 77 s on 8 vCPUs (AMD EPYC).", "a search of a boundary's structures on the learned potential PET-MAD (36 atoms): 45 s on 16 vCPUs (AMD EPYC).", "r²SCAN relaxation of a fault, with single points of it and of the perfect crystal, in the DFT code (36 atoms): 435 s on 16 vCPUs (AMD EPYC).", "a search of a guest's sites and forms on the learned potential PET-MAD (108 atoms): 32 s on 16 vCPUs (AMD EPYC).", "r²SCAN runs of the wide cell without a guest, in the DFT code, 2 runs (108 atoms): 273 to 807 s each on 16 vCPUs (AMD EPYC, Intel Xeon).", "r²SCAN relaxation and single point of a guest at one site, in the DFT code, 5 runs (108 atoms): 371 to 1,215 s each on 16 vCPUs (AMD EPYC, Intel Xeon).", "PBEsol search for the perfect crystal's volume, in the DFT code (6 atoms): 32 s on 8 vCPUs (AMD EPYC).", "PBEsol single points on r²SCAN's structures, in the DFT code, 3 runs (108 atoms): 360 to 429 s each on 16 vCPUs (Intel Xeon, Intel Xeon Platinum 8488C).", "RPBE search for the perfect crystal's volume, in the DFT code (6 atoms): 28 s on 8 vCPUs (AMD EPYC).", "RPBE single points on r²SCAN's structures, in the DFT code, 3 runs (108 atoms): 238 to 349 s each on 16 vCPUs (AMD EPYC, Intel Xeon 6975P-C)."]}